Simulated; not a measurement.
{"series": "Local modes of Si on a site of Ga paired with another defect, in crystalline InGaZnO₄, with Ga and Zn ordered in rows", "what_changes": "the partner, with the pair's charge", "about": "These values are gathered from the members' own records, and the series may have further members that aren't given here. A pair of members is compared in the methods that have both. The methods disagree on it if two put it in opposite orders, each by more than any stated margin, and it's otherwise too close to tell if one is within that margin. Signs are counted likewise. A percentage is null where the mean size is within the margin. Agreement between methods doesn't show that they're right.", "quantities": [{"quantity": "the harmonic wavenumber of the highest local vibrational mode of the defect's light atoms and their neighbours, in cm⁻¹", "methods_and_checks": ["Plane-wave PAW DFT in VASP, by finite displacements, in cells of 64 to 224 sites. Each method relaxes the defect itself, on one fixed lattice. A mode counts as local only outside the host's phonon bands, so a defect with none may still vibrate faster than one whose mode lies in a gap between them. Another method's value is for the mode that is highest in r²SCAN, though it may not be that method's own highest. It's r²SCAN's value times their ratio, which may be from a smaller cell or fewer k-points. A small v is a vacancy. For modes of heavier atoms, r²SCAN passed a check against 45 measured lines in semiconductors, with none in an oxide. It found no mode for one. Its harmonic values of the rest were 2.0% off on average and 9% at worst, and its changes between defects in one host were 8% off, with the right sign in 269 of the 270 that were over 3%. HSE06 was about 2% off, and PBEsol and RPBE 3 to 4% too low."], "members": [{"member": "Si_Ga–v_Ga(-2)", "note": "In r²SCAN it lies 40% above the host's phonon bands. The light atom with the largest share is Si (42%), which is nearest to O at 1.61 Å and O at 1.65 Å.", "r²SCAN": 976.0, "HSE06": 986.0, "PBEsol": 943.0, "RPBE": 953.0}, {"member": "Si_Ga–v_In(-2)", "note": "In r²SCAN it lies 32% above the host's phonon bands. The light atom with the largest share is Si (29%), which is nearest to O at 1.63 Å and O at 1.64 Å.", "r²SCAN": 919.0, "HSE06": 925.0, "PBEsol": 877.0, "RPBE": 902.0}, {"member": "Si_Ga–v_O(+1)", "note": "In r²SCAN it lies 31% above the host's phonon bands. The light atom with the largest share is Si (41%), which is nearest to O at 1.63 Å and O at 1.64 Å.", "r²SCAN": 913.0, "HSE06": 920.0, "PBEsol": 882.0, "RPBE": 904.0}, {"member": "Si_Ga–v_Zn(-1)", "note": "In r²SCAN it lies 36% above the host's phonon bands. The light atom with the largest share is Si (39%), which is nearest to O at 1.62 Å and O at 1.65 Å.", "r²SCAN": 951.0, "HSE06": 959.0, "PBEsol": 923.0, "RPBE": 926.0}, {"member": "Li_Zn–Si_Ga(0)", "note": "In r²SCAN it lies 29% above the host's phonon bands. The light atom with the largest share is Si (44%), which is nearest to O at 1.64 Å and O at 1.64 Å.", "r²SCAN": 903.0, "HSE06": 911.0, "PBEsol": 870.0, "RPBE": 880.0}, {"member": "N_O–Si_Ga(+1)", "note": "In r²SCAN it lies 27% above the host's phonon bands. The light atom with the largest share is Si (42%), which is nearest to O at 1.64 Å and O at 1.67 Å.", "r²SCAN": 885.0, "HSE06": 897.0, "PBEsol": 834.0, "RPBE": 860.0}, {"member": "Mg_Zn–Si_Ga(+1)", "note": "In r²SCAN it lies 31% above the host's phonon bands. The light atom with the largest share is Si (41%), which is nearest to O at 1.63 Å and O at 1.66 Å.", "r²SCAN": 911.0, "HSE06": 920.0, "PBEsol": 879.0, "RPBE": 896.0}, {"member": "Al_Ga–Si_Ga(+1)", "note": "In r²SCAN it lies 31% above the host's phonon bands. The light atom with the largest share is Si (41%), which is nearest to O at 1.63 Å and O at 1.66 Å.", "r²SCAN": 911.0, "HSE06": 917.0, "PBEsol": 871.0, "RPBE": 895.0}, {"member": "Si_Ga–Si_Ga(+2)", "note": "In r²SCAN it lies 35% above the host's phonon bands. The light atom with the largest share is Si (20%), which is nearest to O at 1.62 Å and O at 1.66 Å.", "r²SCAN": 941.0, "HSE06": 949.0, "PBEsol": 908.0, "RPBE": 932.0}, {"member": "Si_Ga–Zn_Ga(0)", "note": "In r²SCAN it lies 31% above the host's phonon bands. The light atom with the largest share is Si (45%), which is nearest to O at 1.63 Å and O at 1.64 Å.", "r²SCAN": 912.0, "HSE06": 920.0, "PBEsol": 881.0, "RPBE": 901.0}], "agreement": {"margin": 10.0, "all methods": {"on_each_member's_sign": {"agree": 10, "disagree": 0}, "on_each_pair's_order": {"agree": 29, "disagree": 0, "too_close_to_tell": 16}}, "HSE06 against r²SCAN": {"on_each_member's_sign": {"agree": 10, "disagree": 0}, "on_each_pair's_order": {"agree": 30, "disagree": 0, "too_close_to_tell": 15}, "mean_difference": 8.2, "mean_absolute_difference_as_percent_of_the_mean_size": 0.9, "mean_absolute_difference_in_changes_between_members_as_percent_of_their_mean_size": 6.9}, "PBEsol against r²SCAN": {"on_each_member's_sign": {"agree": 10, "disagree": 0}, "on_each_pair's_order": {"agree": 29, "disagree": 0, "too_close_to_tell": 16}, "mean_difference": -35.4, "mean_absolute_difference_as_percent_of_the_mean_size": 3.8, "mean_absolute_difference_in_changes_between_members_as_percent_of_their_mean_size": 25.0}, "RPBE against r²SCAN": {"on_each_member's_sign": {"agree": 10, "disagree": 0}, "on_each_pair's_order": {"agree": 30, "disagree": 0, "too_close_to_tell": 15}, "mean_difference": -17.3, "mean_absolute_difference_as_percent_of_the_mean_size": 1.9, "mean_absolute_difference_in_changes_between_members_as_percent_of_their_mean_size": 25.6}}}]}